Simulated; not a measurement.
{"material": "Fm-3m MgO(100) on Pnma SrCaSi(100)", "family": "junctions of semiconductors and insulators", "design": {"substrate": "SrCaSi", "film": "MgO", "fit": 1}, "method": "One abrupt interface between two stoichiometric slabs in vacuum, at 0 K, with the film strained to the substrate. Indices are on the axes of each space group's standard setting. Each crystal was relaxed beforehand in r²SCAN+rVV10 in VASP. The learned potential PET-MAD ranked its faces and endings, and with D3 chose the arrangement, and but for magnetic metals and some other magnets set the film's thinning and inner displacements and each slab's far face, which DFT holds as they are. r²SCAN+rVV10 in our DFT code (PAW, 480 eV, dipole correction) relaxed up to 6 Å on each side of the interface, and the same atoms of each slab alone, for up to three pairs of endings. The values are those of the pair with the highest work of separation less the cost of its two cuts, which is the potential's less what the bare slabs gain in DFT. Band edges are those of the unstrained bulk crystals in HSE06, plus any spin–orbit shift from r²SCAN in VASP, lined up by the atoms' potentials in each slab's middle, and followed to the interface along any field there.", "check_against_measurements": {"summary": "The valence offsets were compared with published measurements on 103 pairs, whatever face was measured, and the conduction offsets on 40, many of them derived from measured gaps. They were 0.91 and 0.93 eV off (root mean square). Half of the valence offsets were within 0.38 eV, but 19 missed by over 1 eV, and the worst by 3.9 eV. Sorted afterwards, those with a face that is said to be made neutral by a partly filled plane, or with a warning of a field, did no better than predicting no change, and those with a gap of over 6 eV were about 1.2 eV off. The work and the dipole are unchecked. About a fifth of the library was added after this comparison: most of its magnets, ordered alloys and semimetals, every crystal of over 24 atoms, and those with Pr, Nd or a noble gas.", "properties": {"valence offset": {"bar": "missed, with a mean error in a change of 0.92 eV, against a bar of 0.35 and 1.76 for predicting no change", "least_change_taken_as_resolved": "0.95 eV"}, "conduction offset": {"bar": "missed, with a mean error in a change of 0.70 eV, against a bar of 0.35 and 1.42 for predicting no change", "least_change_taken_as_resolved": "0.95 eV"}}}, "known_limit": "Our DFT code often warns that a k-mesh, which is shifted off Γ, lacks the crystal's symmetry. For 107 bulk crystals with that warning, the HSE06 gaps were within 0.1 eV of VASP's. Its effect on the slabs is untested.", "warnings": ["Nothing tests how far the two crystals would react in time, or whether this interface could be grown. Other faces, endings or oxygen contents can give very different values."], "substrate": {"formula": "SrCaSi", "space_group": "Pnma", "lattice_lengths_A": [8.066, 4.911, 9.105], "face": "(100)", "cells_in_the_ending": 1, "outer_planes_before_relaxing": "Sr, Ca at 1.0 Å, Si₂ at 1.8 Å, Ca at 2.7 Å", "on_the_relaxed_bare_face": "each element's outermost atom lies at a depth of 0.0 Å for Sr, 0.6 Å for Ca and 1.3 Å for Si", "hse06_gap_eV": 0.84, "r2scan_rvv10_gap_without_spin_orbit_coupling_eV": 0.67, "spin_orbit_coupling_included": true, "bare_ionisation_energy_eV": 2.45, "bare_electron_affinity_eV": 1.61}, "film": {"formula": "MgO", "space_group": "Fm-3m", "lattice_lengths_A": [4.185, 4.185, 4.185], "face": "(100)", "cells_in_the_ending": 1, "outer_planes_before_relaxing": "MgO, MgO at 2.1 Å", "on_the_relaxed_bare_face": "each element's outermost atom lies at a depth of 0.0 Å for O and 0.0 Å for Mg", "note": "The lattice lengths are the unstrained crystal's, and the bare levels the strained film's.", "hse06_gap_eV": 6.69, "r2scan_rvv10_gap_without_spin_orbit_coupling_eV": 5.78, "spin_orbit_coupling_included": false, "bare_ionisation_energy_eV": 6.34, "bare_electron_affinity_eV": -0.35}, "fit": "10 cells of MgO(100) on 2 of SrCaSi(100), with [021] along [001], in 89.4 Å² and 252 atoms; the film is strained by +5.0% and −2.7% in the plane and −0.4% along its normal", "values": {"valence_offset_eV": -4.39, "conduction_offset_eV": 1.46, "work_of_separation_J_per_m2": 0.43, "shortest_distance_across_A": 2.56, "interface_dipole_eV": -0.5, "alignment": "straddling (type I), with the lower conduction edge in SrCaSi and the higher valence edge in SrCaSi"}, "standard_errors": {}, "definitions": {"valence_offset_eV": "The film's valence edge less the substrate's.", "conduction_offset_eV": "The film's conduction edge less the substrate's.", "work_of_separation_J_per_m2": "The energy to part the interface into two relaxed slabs, with the film still strained.", "shortest_distance_across_A": "The shortest distance between an atom of the substrate and one of the film.", "interface_dipole_eV": "How far joining raises the film's levels against the substrate's, from where a common vacuum level puts them."}, "search": ["the learned potential PET-MAD, with D3's dispersion, relaxed 32 placings, and has a work of separation of 0.44 J/m² for this one", "SrCaSi ends, before relaxing and in one cell of its face, in Sr, Ca at 1.0 Å, Si₂ at 1.8 Å, Ca at 2.7 Å", "MgO ends, before relaxing and in one cell of its face, in MgO, MgO at 2.1 Å"], "other_endings": [], "bonding": "shortest distance across 2.56 Å (O–Ca, the film's atom first); contacts within 1.17 times their covalent radii and 0.7 Å of both atoms' shortest: O–Ca 2.2 per nm² at 2.56–2.68 Å, O–Sr 3.4 per nm² at 2.57–2.79 Å, Mg–Sr 4.5 per nm² at 2.93–3.14 Å, Mg–Ca 2.2 per nm² at 3.17–3.23 Å", "structure": {"cell_A": [[0.0, 9.105, 0.0], [-9.822, 0.0, 0.0], [0.0, 0.0, 56.0]], "symbols": "Sr Ca Si Si Ca Sr Sr Ca Si Si Ca Sr Sr Ca Si Si Ca Sr Sr Ca Si Si Ca Sr Sr Ca Si Si Ca Sr Sr Ca Si Si Ca Sr Sr Ca Si Si Ca Sr Sr Ca Si Si Ca Sr Sr Ca Si Si Ca Sr Sr Ca Si Si Ca Sr Sr Ca Si Si Ca Sr Sr Ca Si Si Ca Sr Mg O Mg O Mg O Mg O Mg O Mg O Mg O Mg O Mg O Mg O Mg O Mg O Mg O Mg O Mg O Mg O Mg O Mg O Mg O Mg O Mg O Mg O Mg O Mg O Mg O Mg O Mg O Mg O Mg O Mg O Mg O Mg O Mg O Mg O Mg O Mg O Mg O Mg O Mg O Mg O Mg O Mg O Mg O Mg O Mg O Mg O Mg O Mg O Mg O Mg O Mg O Mg O Mg O Mg O Mg O Mg O Mg O Mg O Mg O Mg O Mg O Mg O Mg O Mg O Mg O Mg O Mg O Mg O Mg O Mg O Mg O Mg O Mg O Mg O Mg O Mg O Mg O Mg O Mg O Mg O Mg O Mg O Mg O Mg O Mg O Mg O Mg O Mg O Mg O Mg O", "substrate_atoms": 72, "positions_from_the_learned_potential_A": [[-3.68, 7.4, 6.91], [-3.69, 3.65, 7.54], [-1.23, 5.57, 8.16], [-3.69, 0.95, 8.73], [-1.23, 8.55, 9.31], [-1.23, 2.92, 10.26], [-3.68, 6.2, 10.64], [-3.68, 0.66, 11.72], [-1.23, 8.14, 12.35], [-3.68, 3.59, 12.63], [-1.23, 5.23, 13.31], [-1.23, 1.63, 14.33], [-3.68, 7.47, 14.68], [-3.68, 3.88, 15.7], [-1.23, 5.52, 16.39], [-3.68, 0.97, 16.66], [-1.23, 8.43, 17.35], [-1.23, 2.92, 18.37], [-3.68, 6.19, 18.71], [-3.68, 0.67, 19.73], [-1.23, 8.14, 20.42], [-3.68, 3.59, 20.69], [-1.23, 5.23, 21.38], [-1.23, 1.63, 22.4], [-3.68, 7.47, 22.75], [-3.68, 3.88, 23.76], [-1.23, 5.52, 24.45], [-3.68, 0.97, 24.73], [-1.24, 8.42, 25.42], [-1.22, 2.95, 26.39], [-3.68, 6.12, 27.01], [-3.67, 0.54, 27.73], [-1.23, 8.1, 28.45], [-3.66, 3.55, 28.91], [-0.93, 5.4, 29.63], [-1.35, 1.75, 29.9], [-8.59, 7.4, 6.91], [-8.6, 3.65, 7.54], [-6.14, 5.57, 8.16], [-8.6, 0.95, 8.73], [-6.14, 8.55, 9.31], [-6.14, 2.92, 10.26], [-8.59, 6.2, 10.64], [-8.59, 0.66, 11.72], [-6.14, 8.14, 12.35], [-8.59, 3.59, 12.63], [-6.14, 5.23, 13.31], [-6.14, 1.63, 14.33], [-8.59, 7.47, 14.68], [-8.59, 3.88, 15.7], [-6.14, 5.52, 16.39], [-8.59, 0.97, 16.66], [-6.14, 8.43, 17.35], [-6.14, 2.92, 18.37], [-8.59, 6.19, 18.71], [-8.59, 0.67, 19.73], [-6.14, 8.14, 20.42], [-8.59, 3.59, 20.69], [-6.14, 5.23, 21.38], [-6.14, 1.63, 22.4], [-8.59, 7.47, 22.75], [-8.59, 3.88, 23.76], [-6.14, 5.52, 24.45], [-8.59, 0.97, 24.73], [-6.12, 8.42, 25.42], [-6.14, 2.94, 26.4], [-8.62, 6.17, 26.72], [-8.59, 0.52, 27.82], [-6.12, 8.21, 28.43], [-8.55, 3.59, 28.83], [-6.51, 5.65, 29.62], [-6.01, 1.92, 29.94], [-1.21, 3.34, 49.07], [-9.07, 2.43, 49.09], [-9.07, 2.42, 46.99], [-1.21, 3.34, 46.98], [-7.11, 1.52, 44.91], [-9.07, 2.43, 44.9], [-9.07, 2.43, 42.83], [-8.09, 4.25, 42.83], [-1.21, 3.34, 40.74], [-9.07, 2.43, 40.74], [-9.07, 2.43, 38.66], [-0.23, 0.61, 38.66], [-1.21, 3.34, 36.6], [-9.06, 2.43, 36.59], [-9.08, 2.45, 34.54], [-1.2, 3.35, 34.54], [-1.23, 3.39, 32.54], [-9.14, 2.39, 32.47], [-8.09, 4.25, 49.07], [-6.12, 3.34, 49.09], [-6.12, 3.34, 46.99], [-8.09, 4.25, 46.98], [-4.16, 2.43, 44.91], [-6.12, 3.34, 44.9], [-6.12, 3.34, 42.83], [-5.14, 5.16, 42.83], [-8.09, 4.25, 40.74], [-6.12, 3.34, 40.74], [-6.12, 3.34, 38.66], [-7.1, 1.52, 38.66], [-8.08, 4.25, 36.58], [-6.12, 3.34, 36.57], [-6.14, 3.35, 34.47], [-8.1, 4.26, 34.45], [-8.15, 4.18, 32.08], [-6.15, 3.28, 32.32], [-5.14, 5.16, 49.07], [-3.18, 4.25, 49.09], [-3.18, 4.25, 46.99], [-5.14, 5.16, 46.98], [-1.22, 3.34, 44.91], [-3.18, 4.25, 44.9], [-3.17, 4.25, 42.83], [-2.19, 6.07, 42.83], [-5.14, 5.16, 40.74], [-3.17, 4.25, 40.74], [-3.17, 4.25, 38.66], [-4.16, 2.43, 38.66], [-5.16, 5.16, 36.58], [-3.18, 4.25, 36.59], [-3.18, 4.26, 34.55], [-5.17, 5.16, 34.48], [-5.05, 5.12, 32.41], [-3.13, 4.27, 32.54], [-0.23, 0.61, 49.07], [-8.09, 8.8, 49.09], [-8.09, 8.8, 46.99], [-0.23, 0.61, 46.98], [-6.13, 7.89, 44.91], [-8.09, 8.8, 44.9], [-8.09, 8.8, 42.83], [-7.1, 1.52, 42.83], [-0.23, 0.61, 40.74], [-8.09, 8.8, 40.74], [-8.09, 8.8, 38.66], [-9.07, 6.98, 38.66], [-0.23, 0.6, 36.6], [-8.08, 8.79, 36.58], [-8.06, 8.76, 34.53], [-0.24, 0.6, 34.56], [-0.19, 0.55, 32.55], [-8.1, 8.81, 32.45], [-7.11, 1.52, 49.07], [-5.14, 0.61, 49.09], [-5.14, 0.6, 46.99], [-7.11, 1.52, 46.98], [-3.18, 8.8, 44.91], [-5.14, 0.61, 44.9], [-5.14, 0.61, 42.83], [-4.16, 2.43, 42.83], [-7.1, 1.52, 40.74], [-5.14, 0.61, 40.74], [-5.14, 0.61, 38.66], [-6.12, 7.89, 38.66], [-7.1, 1.52, 36.59], [-5.14, 0.6, 36.57], [-5.13, 0.61, 34.46], [-7.11, 1.52, 34.54], [-7.21, 1.51, 32.58], [-5.14, 0.66, 32.33], [-4.16, 2.43, 49.07], [-2.2, 1.52, 49.09], [-2.19, 1.51, 46.99], [-4.16, 2.43, 46.98], [-0.23, 0.61, 44.91], [-2.19, 1.52, 44.9], [-2.19, 1.52, 42.83], [-1.21, 3.34, 42.83], [-4.16, 2.43, 40.74], [-2.19, 1.52, 40.74], [-2.19, 1.52, 38.66], [-3.17, 8.8, 38.66], [-4.17, 2.42, 36.58], [-2.2, 1.52, 36.59], [-2.2, 1.51, 34.52], [-4.15, 2.43, 34.49], [-4.07, 2.46, 32.36], [-2.13, 1.52, 32.34], [-9.07, 6.98, 49.07], [-7.11, 6.07, 49.09], [-7.11, 6.07, 46.99], [-9.07, 6.98, 46.98], [-5.14, 5.16, 44.91], [-7.11, 6.07, 44.9], [-7.1, 6.07, 42.83], [-6.12, 7.89, 42.83], [-9.07, 6.98, 40.74], [-7.1, 6.07, 40.74], [-7.1, 6.07, 38.66], [-8.09, 4.25, 38.66], [-9.06, 6.97, 36.59], [-7.1, 6.07, 36.57], [-7.11, 6.05, 34.43], [-9.05, 6.96, 34.46], [-9.09, 7.01, 32.35], [-7.07, 6.04, 32.12], [-6.12, 7.89, 49.07], [-4.16, 6.98, 49.09], [-4.16, 6.98, 46.99], [-6.12, 7.89, 46.98], [-2.2, 6.07, 44.91], [-4.16, 6.98, 44.9], [-4.16, 6.98, 42.83], [-3.17, 8.8, 42.83], [-6.12, 7.89, 40.74], [-4.16, 6.98, 40.74], [-4.16, 6.98, 38.66], [-5.14, 5.16, 38.66], [-6.12, 7.89, 36.57], [-4.17, 6.98, 36.57], [-4.2, 7.0, 34.49], [-6.13, 7.89, 34.45], [-6.1, 7.92, 32.2], [-4.14, 6.98, 32.41], [-3.18, 8.8, 49.07], [-1.21, 7.89, 49.09], [-1.21, 7.89, 46.99], [-3.18, 8.8, 46.98], [-9.07, 6.98, 44.91], [-1.21, 7.89, 44.9], [-1.21, 7.89, 42.83], [-0.23, 0.61, 42.83], [-3.17, 8.8, 40.74], [-1.21, 7.89, 40.74], [-1.21, 7.89, 38.66], [-2.19, 6.07, 38.66], [-3.19, 8.8, 36.58], [-1.21, 7.89, 36.59], [-1.22, 7.89, 34.53], [-3.19, 8.81, 34.48], [-3.16, 8.78, 32.36], [-1.22, 7.9, 32.48], [-2.2, 6.07, 49.07], [-0.23, 5.16, 49.09], [-0.23, 5.16, 46.99], [-2.2, 6.07, 46.98], [-8.09, 4.25, 44.91], [-0.23, 5.16, 44.9], [-0.23, 5.16, 42.83], [-9.07, 6.98, 42.83], [-2.19, 6.07, 40.74], [-0.23, 5.16, 40.74], [-0.23, 5.16, 38.66], [-1.21, 3.34, 38.66], [-2.2, 6.07, 36.59], [-0.22, 5.16, 36.58], [-0.2, 5.17, 34.51], [-2.18, 6.08, 34.54], [-2.25, 6.11, 32.5], [-0.31, 5.2, 32.22]], "relaxed_positions_A": [[-3.68, 7.4, 6.91], [-3.69, 3.65, 7.54], [-1.23, 5.57, 8.16], [-3.69, 0.95, 8.73], [-1.23, 8.55, 9.31], [-1.23, 2.92, 10.26], [-3.68, 6.2, 10.64], [-3.68, 0.66, 11.72], [-1.23, 8.14, 12.35], [-3.68, 3.59, 12.63], [-1.23, 5.23, 13.31], [-1.23, 1.63, 14.33], [-3.68, 7.47, 14.68], [-3.68, 3.88, 15.7], [-1.23, 5.52, 16.39], [-3.68, 0.97, 16.66], [-1.23, 8.43, 17.35], [-1.23, 2.92, 18.37], [-3.68, 6.19, 18.71], [-3.68, 0.67, 19.73], [-1.23, 8.14, 20.42], [-3.68, 3.59, 20.69], [-1.23, 5.23, 21.38], [-1.23, 1.63, 22.4], [-3.68, 7.47, 22.75], [-3.68, 3.88, 23.76], [-1.23, 5.52, 24.45], [-3.68, 0.97, 24.73], [-1.24, 8.41, 25.4], [-1.21, 2.95, 26.38], [-3.69, 6.14, 27.03], [-3.66, 0.55, 27.73], [-1.22, 8.11, 28.41], [-3.63, 3.56, 28.93], [-0.95, 5.39, 29.65], [-1.29, 1.74, 29.93], [-8.59, 7.4, 6.91], [-8.6, 3.65, 7.54], [-6.14, 5.57, 8.16], [-8.6, 0.95, 8.73], [-6.14, 8.55, 9.31], [-6.14, 2.92, 10.26], [-8.59, 6.2, 10.64], [-8.59, 0.66, 11.72], [-6.14, 8.14, 12.35], [-8.59, 3.59, 12.63], [-6.14, 5.23, 13.31], [-6.14, 1.63, 14.33], [-8.59, 7.47, 14.68], [-8.59, 3.88, 15.7], [-6.14, 5.52, 16.39], [-8.59, 0.97, 16.66], [-6.14, 8.43, 17.35], [-6.14, 2.92, 18.37], [-8.59, 6.19, 18.71], [-8.59, 0.67, 19.73], [-6.14, 8.14, 20.42], [-8.59, 3.59, 20.69], [-6.14, 5.23, 21.38], [-6.14, 1.63, 22.4], [-8.59, 7.47, 22.75], [-8.59, 3.88, 23.76], [-6.14, 5.52, 24.45], [-8.59, 0.97, 24.73], [-6.12, 8.41, 25.41], [-6.14, 2.94, 26.39], [-8.61, 6.17, 26.74], [-8.58, 0.53, 27.81], [-6.11, 8.2, 28.4], [-8.55, 3.57, 28.85], [-6.51, 5.64, 29.67], [-5.98, 1.9, 29.96], [-1.22, 3.33, 49.09], [-9.08, 2.42, 49.11], [-9.08, 2.42, 47.02], [-1.22, 3.33, 47.0], [-7.12, 1.51, 44.94], [-9.08, 2.42, 44.92], [-9.08, 2.42, 42.85], [-8.09, 4.25, 42.85], [-1.22, 3.34, 40.77], [-9.08, 2.42, 40.77], [-9.08, 2.42, 38.69], [-0.24, 0.6, 38.69], [-1.21, 3.34, 36.62], [-9.07, 2.43, 36.61], [-9.09, 2.44, 34.54], [-1.21, 3.34, 34.55], [-1.24, 3.39, 32.56], [-9.15, 2.39, 32.48], [-8.1, 4.24, 49.09], [-6.13, 3.34, 49.11], [-6.13, 3.33, 47.02], [-8.1, 4.25, 47.0], [-4.17, 2.42, 44.94], [-6.13, 3.33, 44.92], [-6.13, 3.34, 42.85], [-5.15, 5.16, 42.85], [-8.09, 4.25, 40.77], [-6.13, 3.34, 40.77], [-6.13, 3.34, 38.69], [-7.11, 1.51, 38.69], [-8.08, 4.25, 36.59], [-6.13, 3.34, 36.59], [-6.15, 3.34, 34.48], [-8.1, 4.26, 34.45], [-8.16, 4.17, 32.13], [-6.14, 3.27, 32.33], [-5.15, 5.16, 49.09], [-3.19, 4.25, 49.11], [-3.18, 4.24, 47.02], [-5.15, 5.16, 47.0], [-1.22, 3.34, 44.94], [-3.18, 4.24, 44.92], [-3.18, 4.25, 42.85], [-2.2, 6.07, 42.85], [-5.15, 5.16, 40.77], [-3.18, 4.25, 40.77], [-3.18, 4.25, 38.69], [-4.16, 2.42, 38.69], [-5.16, 5.16, 36.6], [-3.19, 4.25, 36.61], [-3.19, 4.25, 34.56], [-5.17, 5.15, 34.5], [-5.05, 5.12, 32.43], [-3.14, 4.26, 32.56], [-0.24, 0.6, 49.09], [-8.1, 8.8, 49.11], [-8.1, 8.8, 47.02], [-0.24, 0.6, 47.0], [-6.13, 7.89, 44.94], [-8.09, 8.8, 44.92], [-8.09, 8.8, 42.85], [-7.11, 1.51, 42.85], [-0.24, 0.6, 40.77], [-8.09, 8.8, 40.77], [-8.09, 8.8, 38.69], [-9.08, 6.98, 38.69], [-0.23, 0.6, 36.61], [-8.09, 8.79, 36.6], [-8.07, 8.76, 34.53], [-0.24, 0.6, 34.57], [-0.2, 0.54, 32.57], [-8.1, 8.8, 32.47], [-7.11, 1.51, 49.09], [-5.15, 0.6, 49.11], [-5.15, 0.6, 47.02], [-7.11, 1.51, 47.0], [-3.19, 8.8, 44.94], [-5.15, 0.6, 44.92], [-5.15, 0.6, 42.85], [-4.16, 2.42, 42.85], [-7.11, 1.51, 40.77], [-5.15, 0.6, 40.77], [-5.15, 0.6, 38.69], [-6.13, 7.89, 38.69], [-7.1, 1.51, 36.61], [-5.15, 0.6, 36.59], [-5.14, 0.6, 34.47], [-7.11, 1.51, 34.55], [-7.22, 1.5, 32.59], [-5.16, 0.66, 32.33], [-4.17, 2.42, 49.09], [-2.2, 1.51, 49.11], [-2.2, 1.51, 47.02], [-4.17, 2.42, 47.0], [-0.24, 0.6, 44.94], [-2.2, 1.51, 44.92], [-2.2, 1.51, 42.85], [-1.22, 3.34, 42.85], [-4.16, 2.42, 40.77], [-2.2, 1.51, 40.77], [-2.2, 1.51, 38.69], [-3.18, 8.8, 38.69], [-4.18, 2.42, 36.6], [-2.21, 1.52, 36.6], [-2.21, 1.51, 34.53], [-4.16, 2.42, 34.5], [-4.07, 2.46, 32.39], [-2.13, 1.52, 32.35], [-9.08, 6.98, 49.09], [-7.11, 6.07, 49.11], [-7.11, 6.06, 47.02], [-9.08, 6.98, 47.0], [-5.15, 5.16, 44.94], [-7.11, 6.07, 44.92], [-7.11, 6.07, 42.85], [-6.13, 7.89, 42.85], [-9.08, 6.98, 40.77], [-7.11, 6.07, 40.77], [-7.11, 6.07, 38.69], [-8.09, 4.25, 38.69], [-9.06, 6.97, 36.6], [-7.11, 6.07, 36.58], [-7.11, 6.05, 34.43], [-9.05, 6.95, 34.48], [-9.1, 7.01, 32.35], [-7.06, 6.03, 32.14], [-6.13, 7.89, 49.09], [-4.17, 6.98, 49.11], [-4.17, 6.98, 47.02], [-6.13, 7.89, 47.0], [-2.2, 6.07, 44.94], [-4.17, 6.98, 44.92], [-4.16, 6.98, 42.85], [-3.18, 8.8, 42.85], [-6.13, 7.89, 40.77], [-4.16, 6.98, 40.77], [-4.16, 6.98, 38.69], [-5.15, 5.16, 38.69], [-6.13, 7.88, 36.59], [-4.17, 6.98, 36.59], [-4.2, 7.0, 34.5], [-6.13, 7.88, 34.47], [-6.1, 7.92, 32.24], [-4.15, 6.98, 32.43], [-3.19, 8.8, 49.09], [-1.22, 7.89, 49.11], [-1.22, 7.89, 47.02], [-3.19, 8.8, 47.0], [-9.08, 6.98, 44.94], [-1.22, 7.89, 44.92], [-1.22, 7.89, 42.85], [-0.24, 0.6, 42.85], [-3.18, 8.8, 40.77], [-1.22, 7.89, 40.77], [-1.22, 7.89, 38.69], [-2.2, 6.07, 38.69], [-3.19, 8.8, 36.6], [-1.22, 7.89, 36.61], [-1.23, 7.88, 34.54], [-3.2, 8.81, 34.5], [-3.17, 8.77, 32.36], [-1.22, 7.89, 32.49], [-2.2, 6.07, 49.09], [-0.24, 5.16, 49.11], [-0.24, 5.15, 47.02], [-2.2, 6.07, 47.0], [-8.1, 4.25, 44.94], [-0.24, 5.16, 44.92], [-0.24, 5.16, 42.85], [-9.08, 6.98, 42.85], [-2.2, 6.07, 40.77], [-0.24, 5.16, 40.77], [-0.24, 5.16, 38.69], [-1.22, 3.34, 38.69], [-2.2, 6.07, 36.61], [-0.22, 5.16, 36.6], [-0.21, 5.17, 34.51], [-2.19, 6.07, 34.56], [-2.26, 6.11, 32.52], [-0.32, 5.19, 32.24]], "largest_force_eV_per_A": 0.043}, "run_times": ["structure search with the learned potential PET-MAD and D3 (252 atoms): 340 s on 16 vCPUs (AMD EPYC).", "r²SCAN+rVV10 potentials and edges of a bulk crystal in our DFT code, 2 runs (2 to 12 atoms): 6 s each on 16 vCPUs (AMD EPYC, Intel Xeon).", "HSE06 band edges of a bulk crystal in our DFT code, 2 runs (2 to 12 atoms): 4 to 9 s each on 16 vCPUs (AMD EPYC).", "r²SCAN+rVV10 relaxation of a slab in our DFT code, 3 runs (72 to 252 atoms): 64 to 346 s each on 16 vCPUs (AMD EPYC).", "r²SCAN+rVV10 single point of a slab in our DFT code, 3 runs (72 to 252 atoms): 29 to 400 s each on 16 vCPUs (AMD EPYC, Intel Xeon)."]}